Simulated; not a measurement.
{"film": "amorphous In–Ga oxide (In:Ga = 1:5)", "defect": "an oxygen vacancy", "series": "Oxygen vacancies in amorphous In–Ga oxide (In:Ga = 1:5), from site to site", "method": "Plane-wave PAW DFT in our DFT code, at the one k-point (¼, ¼, ¼) and at the film's own fixed lattice. r²SCAN found the structures, with the middle of a smooth cutoff at 330 eV in the searches and then at 540 eV. HSE06, DD-PBE0 and HISS are single points at those structures, at 510 eV. DD-PBE0 has 1/ε∞ = 0.298 of exact exchange, by the film's calculated ε∞, and HISS is a double range-separated hybrid. An even number of electrons was relaxed without spin, and then tested for a lower magnetic state in r²SCAN, but in the hybrids only at saddles with a narrow gap. \"HSE06, relaxed\" is no single point, but has each structure converged again in HSE06. At each charge DFT relaxed starting structures about the site, and for a full shell that stayed there a learned potential proposed more. The lowest form at the site was taken, which needn't be the lowest in the cell. Where hops were searched, it then settled, step by step, into any lower minimum that it reaches with its electrons kept, either over less than 0.2 eV or, if that minimum is no hop away, by a way no higher than its lowest hop. Values are for the settled form unless they say otherwise. A vacancy lies at that O site of the perfect film which is left over when all O are matched to those by the least movement, so it can move while trapped electrons stay on some of the same metals. An ionised one often settles at another site, and its main level then includes that move. Annealing, which wasn't done, would let an ionised one find lower sites and the glass close up further about it, and so raise its levels. A hop moves an O or H by over 1.5 Å to another site, or changes what an H is bonded to. It keeps any trapped electrons at every minimum and saddle on its way, and in r²SCAN has a barrier back of at least 0.15 eV. Its barrier is r²SCAN's highest saddle over the start, with no zero-point energy or correction for images. Where it has several, those within 0.1 eV of that one were tested too, and some lower ones, as where its prefactor is large. Its rate adds the waiting time over any of them that lengthens the wait by a quarter or more in some method. An untested one may still be the slowest. A rate is along that one way, and counts no time in any minimum but the start. A hop's end may fall further. A single hop may be undone, so these aren't the activation energies of diffusion. Climbing-image nudged elastic bands (NEBs) ran towards the likeliest neighbouring minima. A saddle was sought at each hump, and any that converged was relaxed down both sides, until saddles, or NEBs with no hump, joined the two ends, or a few rounds had run. The lowest hops found are given, with each sort of end in turn. Rates are from harmonic transition-state theory with quantum modes and no thermal expansion, times Skodje and Truhlar's tunnelling factor for a parabolic barrier. A prefactor is one saddle's rate divided by exp(−barrier/kT), so it includes the zero-point energy, which the barrier leaves out. Every method's rate has r²SCAN's prefactor, in which any other mode within 15 cm⁻¹ of zero counts as 15. The modes are the whole cell's, at the lower cutoff. Structures and charges are r²SCAN's. In, Ga and Zn count as bonded to O within 2.65, 2.35 and 2.5 Å, and to H within 2.45, 2.2 and 2.25. A bond to O is broken or made if it passes that by 0.15 Å on both sides. Coordinates are in Å from the O, the vacant site, the H or the middle of two H.", "film's_making": "The film is modelled by 8 cubic, periodic and stoichiometric cells of 180 atoms, with no surface and no hydrogen of their own. A learned potential cooled each from a melt, at 10 K/ps from 1,900 to 700 K, at no pressure. r²SCAN relaxed the cells to zero pressure, though a cube keeps a shear stress of about 1 GPa, and aged them: it put a vacancy (neutral, and +2) or a proton at each O, or a hydride beside each metal atom, relaxed, undid that and relaxed again, and kept any form that was over 0.04 eV lower with no O–O or metal–metal bond. A wider search can still find lower ones. A sputtered or ALD film isn't made so, and its structure may differ.", "known_errors": "At 34 sites r²SCAN's search was repeated with twice the effort and another seed. Of their 50 lowest barriers, 37 stayed within 0.05 eV. The rest moved by a median of 24%, and three several-fold, mostly as the defect began in another form. At the full cutoff and with opposite finite differences, 12 hops' r²SCAN prefactors moved by 0.08 of a decade (root mean square; 20%), but the harmonic approximation itself wasn't tested. Converged again in cells eight times as large, in r²SCAN at the lower cutoff, 61 barriers moved by 0.10 eV (root mean square; 12% of their mean), and most where the defect rearranges the film widely. Nine more had saddles whose filled level lay over r²SCAN's conduction edge or within 0.3 eV of it, and at least four of those ionised. Even with their electrons kept at the defect, the nine fell by 25% on average (17% in HSE06 at those structures), and two by over 75%. At the same structures, 31 r²SCAN barriers differed in VASP by 0.05 eV (root mean square; 6%). Against the RPA at the same structures, 36 barriers of defects with H were on average 12% lower in r²SCAN, and 7 to 8% in HSE06 and DD-PBE0, while HISS's scattered by 12%. For 24 of bare vacancies, the root mean square difference was 5% in HSE06 and DD-PBE0, 10% in r²SCAN and 14% in HISS. ", "lab_check": "We found no measured barrier or rate that is known to be this defect's, so these values are unchecked. Models of films' anneals and transistors' drift that were built on like calculations have missed their tests against measurements.", "cell": {"atoms": "In12 Ga60 O108", "side_Å": 12.94, "film's_density_g/cm³": 5.5}, "site": "cell 7, site 94 (Ga3), an O that was chosen at random, apart from its cell's others", "charges": [{"charge": "+2", "start": {"vacant_O_site_in_the_perfect_film,_which_isn't_the_chosen_one": {"its_metals_(and_how_many_O_each_has)": "Ga at 1.84 Å (5 O), Ga at 1.84 Å (5 O), Ga at 1.98 Å (6 O)", "Bader_charge_e": -1.34, "electron's_potential_energy_over_the_mean_at_O_eV": 0.6}}, "search": "22 relaxations at neighbouring places, 30 NEBs and 38 saddles", "hops": [{"hop": "the vacancy moves", "saddles_on_the_way": 1, "film's_change": {"furthest_move": "O by 1.69 Å", "move_over_0.5_Å": "1 O and 1 Ga", "bonds_broken": "1 Ga–O", "bonds_made": "2 Ga–O"}, "saddle": {"its_unstable_mode_moves_most": "O", "moving_O's_metals": "Ga at 1.81 Å (4 O), Ga at 1.96 Å (5 O), Ga at 2.12 Å (6 O)", "atoms_within_3.5_Å_of_the_moving_O_xyz": "O 0.00 0.00 0.00; Ga -0.37 1.74 -0.33; Ga 0.51 -1.86 0.35; Ga -1.55 -0.14 1.45; O -1.05 -1.91 1.39; O 2.17 -1.16 0.88; O -1.70 1.78 1.08; Ga 2.57 0.62 0.89; O -0.19 0.51 2.78; O -1.77 1.90 -1.51; O -3.01 -0.21 0.02; O 1.04 -2.56 -1.35; O 0.65 2.69 -1.55; Ga -2.54 -1.19 -1.55; O 2.90 1.12 -0.86; O -1.20 -1.30 -2.96", "imaginary_wavenumber_cm⁻¹": 66}, "end": {"metals_about_the_emptied_site": "Ga3"}, "end_over_the_start_eV": {"r²SCAN": -0.1, "HSE06": -0.12, "DD-PBE0": -0.13, "HISS": -0.15, "HSE06, relaxed": -0.13}, "barrier_eV": {"r²SCAN": 0.26, "HSE06": 0.24, "DD-PBE0": 0.24, "HISS": 0.23, "HSE06, relaxed": 0.25}, "barrier's_range_across_methods": {"eV": 0.03, "percent_of_their_mean": 12}, "repeats": [{"method": "Exact exchange with RPA correlation in our DFT code, on r²SCAN's orbitals, with a screening cutoff of 200 eV and at the same k-point and structures. The program warns of so coarse a mesh, but in one InGaZnO₄ cell a 2×2×2 one moved a level and two barriers by under 0.01 eV (about 1% of a barrier).", "barrier_eV": 0.24}], "zero-point_change_eV": 0.0, "rates": {"100 °C": {"prefactor_THz": 1.5, "log10_of_the_rate_per_second": {"r²SCAN": 8.7, "HSE06": 8.9, "DD-PBE0": 9.0, "HISS": 9.1, "HSE06, relaxed": 8.8}, "range_in_decades": 0.4}, "250 °C": {"prefactor_THz": 1.5, "log10_of_the_rate_per_second": {"r²SCAN": 9.7, "HSE06": 9.8, "DD-PBE0": 9.9, "HISS": 10.0, "HSE06, relaxed": 9.8}, "range_in_decades": 0.3}, "400 °C": {"prefactor_THz": 1.5, "log10_of_the_rate_per_second": {"r²SCAN": 10.3, "HSE06": 10.4, "DD-PBE0": 10.4, "HISS": 10.5, "HSE06, relaxed": 10.3}, "range_in_decades": 0.2}}}, {"hop": "the vacancy moves", "saddles_on_the_way": 1, "film's_change": {"furthest_move": "O by 2.18 Å", "move_over_0.5_Å": "3 O and 1 In", "bonds_broken": "2 In–O and 3 Ga–O", "bonds_made": "2 In–O and 3 Ga–O"}, "saddle": {"its_unstable_mode_moves_most": "O", "moving_O's_metals": "Ga at 1.81 Å (4 O), Ga at 1.98 Å (5 O), Ga at 2.27 Å (5 O), Ga at 2.33 Å (5 O)", "atoms_within_3.5_Å_of_the_moving_O_xyz": "O 0.00 0.00 0.00; Ga -0.39 0.10 -1.77; Ga -0.59 1.19 1.47; Ga -1.78 -1.18 0.76; Ga 2.30 -0.38 -0.11; O -0.78 -0.58 2.26; O -0.11 2.69 0.29; O -0.47 -1.68 -2.28; O 1.86 -2.13 -0.47; O 2.53 1.13 0.91; O -1.19 -2.81 0.25; O -2.94 -0.63 -0.61; O 0.66 1.28 -2.77; Ga 0.25 -3.02 -0.95; O -1.80 0.99 -2.49; O 0.69 1.84 2.62; Ga 1.75 2.79 0.74; O 2.91 0.08 -1.82", "imaginary_wavenumber_cm⁻¹": 107}, "end": {"metals_about_the_emptied_site": "InGa2"}, "end_over_the_start_eV": {"r²SCAN": -0.49, "HSE06": -0.54, "DD-PBE0": -0.59, "HISS": -0.7, "HSE06, relaxed": -0.54}, "barrier_eV": {"r²SCAN": 0.38, "HSE06": 0.4, "DD-PBE0": 0.41, "HISS": 0.42, "HSE06, relaxed": 0.4}, "barrier's_range_across_methods": {"eV": 0.04, "percent_of_their_mean": 10}, "zero-point_change_eV": -0.01, "rates": {"100 °C": {"prefactor_THz": 8.9, "log10_of_the_rate_per_second": {"r²SCAN": 7.9, "HSE06": 7.5, "DD-PBE0": 7.4, "HISS": 7.3, "HSE06, relaxed": 7.5}, "range_in_decades": 0.6}, "250 °C": {"prefactor_THz": 8.9, "log10_of_the_rate_per_second": {"r²SCAN": 9.3, "HSE06": 9.1, "DD-PBE0": 9.0, "HISS": 8.9, "HSE06, relaxed": 9.1}, "range_in_decades": 0.4}, "400 °C": {"prefactor_THz": 9.0, "log10_of_the_rate_per_second": {"r²SCAN": 10.1, "HSE06": 9.9, "DD-PBE0": 9.9, "HISS": 9.8, "HSE06, relaxed": 9.9}, "range_in_decades": 0.3}}}, {"hop": "the vacancy moves", "saddles_on_the_way": 1, "at_the_highest": "a rearrangement on the way", "film's_change": {"furthest_move": "O by 2.21 Å", "move_over_0.5_Å": "5 O", "bonds_broken": "1 In–O and 3 Ga–O", "bonds_made": "3 Ga–O"}, "saddle": {"its_unstable_mode_moves_most": "O", "moving_O's_metals": "Ga at 1.81 Å (5 O), Ga at 1.84 Å (5 O), Ga at 1.94 Å (5 O)", "atoms_within_3.5_Å_of_the_moving_O_xyz": "O 0.00 0.00 0.00; Ga -1.20 -0.14 -1.35; Ga 1.75 0.05 0.59; Ga -0.82 -1.27 1.22; O 0.77 -0.93 2.08; O -2.37 -0.88 0.18; O 2.49 0.61 -1.04; O -1.78 1.65 -1.51; O 0.01 -0.45 -2.83; O 0.96 2.87 -0.57; Ga -0.90 2.99 -0.56; O 2.10 1.53 1.91; O -0.95 -3.13 0.98", "imaginary_wavenumber_cm⁻¹": 56}, "end": {"metals_about_the_emptied_site": "Ga3"}, "end_over_the_start_eV": {"r²SCAN": 0.28, "HSE06": 0.33, "DD-PBE0": 0.36, "HISS": 0.41, "HSE06, relaxed": 0.33}, "barrier_eV": {"r²SCAN": 0.68, "HSE06": 0.68, "DD-PBE0": 0.67, "HISS": 0.65, "HSE06, relaxed": 0.68}, "barrier's_range_across_methods": {"eV": 0.03, "percent_of_their_mean": 5}, "zero-point_change_eV": 0.0, "rates": {"100 °C": {"prefactor_THz": 10.0, "log10_of_the_rate_per_second": {"r²SCAN": 3.8, "HSE06": 3.8, "DD-PBE0": 4.0, "HISS": 4.2, "HSE06, relaxed": 3.8}, "range_in_decades": 0.4}, "250 °C": {"prefactor_THz": 11.0, "log10_of_the_rate_per_second": {"r²SCAN": 6.5, "HSE06": 6.5, "DD-PBE0": 6.6, "HISS": 6.8, "HSE06, relaxed": 6.5}, "range_in_decades": 0.3}, "400 °C": {"prefactor_THz": 12.0, "log10_of_the_rate_per_second": {"r²SCAN": 8.0, "HSE06": 8.0, "DD-PBE0": 8.1, "HISS": 8.2, "HSE06, relaxed": 8.0}, "range_in_decades": 0.2}}}]}, {"charge": "0", "start": {"vacant_O_site_in_the_perfect_film": {"its_metals_(and_how_many_O_each_has)": "Ga at 1.83 Å (5 O), Ga at 1.95 Å (6 O), Ga at 1.95 Å (5 O)", "Bader_charge_e": -1.33, "electron's_potential_energy_over_the_mean_at_O_eV": 0.34}, "trapped_electrons": {"of_the_highest_filled_level": "Ga with 3 O has 36% (and gains 1.00 e), Ga with 5 O has 7% (and gains 0.16 e)", "closest_of_those_metals": "Ga–Ga at 2.99 Å, against 3.35 in the perfect film"}}, "search": "14 relaxations at neighbouring places, 14 NEBs and 12 saddles", "ionising": "It can give electrons to the conduction band. In r²SCAN the lowest such way found has its top 0.38 eV over the start. That is only an upper bound, and has no rate, since the band lies well over its true edge at this k-point. That way is lower than any hop that was found at this charge, so in r²SCAN it would probably ionise first.", "hops": [{"hop": "the vacancy moves", "saddles_on_the_way": 1, "film's_change": {"furthest_move": "O by 2.80 Å", "move_over_0.5_Å": "1 O and 1 Ga", "bonds_broken": "2 Ga–O", "bonds_made": "2 Ga–O"}, "saddle": {"its_unstable_mode_moves_most": "O", "moving_O's_metals": "Ga at 1.86 Å (3 O), Ga at 1.87 Å (5 O), In at 2.52 Å (7 O)", "atoms_within_3.5_Å_of_the_moving_O_xyz": "O 0.00 0.00 0.00; Ga -1.65 0.86 0.04; Ga 1.06 -1.43 0.57; In 1.40 0.64 -2.00; O 2.29 -0.80 -0.76; Ga 1.31 1.96 1.22; O -0.79 0.69 -2.49; O 0.16 -1.69 2.35; O 1.86 2.18 -0.55; O 1.73 0.51 2.35; O -2.58 -0.59 1.35; O 0.36 -2.99 -0.22; Ga -1.01 -2.79 -1.39; O -2.56 -1.91 -1.26; Ga -1.60 -1.58 2.66", "imaginary_wavenumber_cm⁻¹": 111}, "end": {"trapped_electrons": {"of_the_highest_filled_level": "Ga with 4 O has 27% (and gains 0.82 e), Ga with 4 O has 14% (and gains 0.35 e)", "closest_of_those_metals": "Ga–Ga at 2.80 Å, against 3.49 in the perfect film"}, "metals_about_the_emptied_site": "Ga3"}, "end_over_the_start_eV": {"r²SCAN": -0.24, "HSE06": -0.21, "DD-PBE0": -0.18, "HISS": -0.11, "HSE06, relaxed": -0.21}, "barrier_eV": {"r²SCAN": 0.57, "HSE06": 0.6, "DD-PBE0": 0.62, "HISS": 0.65, "HSE06, relaxed": 0.59}, "barrier's_range_across_methods": {"eV": 0.08, "percent_of_their_mean": 14}, "repeats": [{"method": "Exact exchange with RPA correlation in our DFT code, on r²SCAN's orbitals, with a screening cutoff of 200 eV and at the same k-point and structures. The program warns of so coarse a mesh, but in one InGaZnO₄ cell a 2×2×2 one moved a level and two barriers by under 0.01 eV (about 1% of a barrier).", "barrier_eV": 0.65}], "zero-point_change_eV": -0.01, "rates": {"100 °C": {"prefactor_THz": 4.7, "log10_of_the_rate_per_second": {"r²SCAN": 5.0, "HSE06": 4.6, "DD-PBE0": 4.3, "HISS": 3.8, "HSE06, relaxed": 4.7}, "range_in_decades": 1.1}, "250 °C": {"prefactor_THz": 4.6, "log10_of_the_rate_per_second": {"r²SCAN": 7.2, "HSE06": 6.9, "DD-PBE0": 6.7, "HISS": 6.4, "HSE06, relaxed": 6.9}, "range_in_decades": 0.8}, "400 °C": {"prefactor_THz": 4.6, "log10_of_the_rate_per_second": {"r²SCAN": 8.4, "HSE06": 8.2, "DD-PBE0": 8.0, "HISS": 7.8, "HSE06, relaxed": 8.2}, "range_in_decades": 0.6}}}], "notes": ["Its first way out only rearranged the O about it, while its electrons stayed on the same two metals. The search went on past such minima, and counted them as its own site."]}], "note_on_the_runs": "A run of rough relaxations has up to four, with the time of all and the steps of the longest.", "run_times": ["rough r²SCAN relaxations of a search, in our DFT code, 12 runs (179 atoms): 110 to 852 s each on 4 vCPUs (AMD EPYC, Intel Xeon).", "rough r²SCAN bands, with their saddles and descents, in our DFT code, 40 runs (179 atoms): 351 to 5,656 s each on 4 vCPUs (AMD EPYC, Intel Xeon).", "r²SCAN saddle search and single point, in our DFT code, 5 runs (179 atoms): 214 to 2,552 s each on 8 vCPUs (AMD EPYC, Intel Xeon).", "single points in HSE06, DD-PBE0, HISS, with the search for lower states, in our DFT code, 8 runs (179 atoms): 42 to 67 s each on one H100.", "HSE06 saddle search and single point, in our DFT code, 4 runs (179 atoms): 26 to 34 s each on one H100.", "r²SCAN relaxation and single point, in our DFT code, 4 runs (179 atoms): 166 to 528 s each on 8 vCPUs (AMD EPYC, Intel Xeon).", "HSE06 relaxation and single point, in our DFT code, 4 runs (179 atoms): 22 to 34 s each on one H100.", "the whole cell's rough r²SCAN force constants, by finite differences, in our DFT code, 6 runs (179 atoms): 198 to 270 s each on one H100.", "single point with r²SCAN, then the RPA, in our DFT code, 4 runs (179 atoms): 94 to 97 s each on one H100.", "rough r²SCAN bands, with their saddles and descents, in our DFT code, 4 runs (179 atoms): 19 to 43 s each on one H100."]}